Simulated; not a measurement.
{"formula": "Fr2KGdAt6", "space_group": "Fm-3m", "property": "relaxed structure and formation energy", "method": {"name": "r²SCAN+rVV10", "program": "our DFT code", "known_error": "On compounds with a large volume per atom in our tests, it missed measured formation enthalpies by 0.06 eV per atom and volumes by 1.7% on average."}, "notes": ["DFT took every step of the relaxation. No distortion of lower symmetry was looked for, except any that an order of spins or orbitals brings, so the crystal may be unstable against one.", "The values with spin–orbit coupling rest on a further run, with no atom moved and the spins started along c. All the others leave it out. In our tests on six compounds, our DFT code and VASP differed by 0.01 eV per atom on average in the coupling's effect on the formation energy.", "The hull is built from a list of measured and predicted phases of these elements, in the same method. Most of those were relaxed by a learned potential and then loosely by DFT, which in a few left the potential's cell as it was.", "Our list of phases has no other structure of this formula, so none was compared.", "Nearly all the compounds of At and Fr from which the hull is built are copies of like elements' compounds, so a missing competing phase is likelier than usual.", "Spin–orbit coupling, left out unless a result names it, is strong in At. In our r²SCAN tests it raised four astatides' formation energies by 0.2 eV per At atom, lowered KAtF₄'s by as much, and narrowed the astatides' gaps by up to 0.9 eV.", "Astatine and francium have no stable isotopes, so this crystal is radioactive.", "The gap in r²SCAN+rVV10 is typically 20 to 30% too narrow, by our tests.", "With spin–orbit coupling a gap in r²SCAN+rVV10 is usually too narrow, so it needn't be nearer the real one than the gap without.", "r²SCAN+rVV10 can choose the wrong magnetic order, or give one to a crystal that really has none."], "caution": "Some of these results are doubtful; see the notes after them.", "structure": {"cell": {"a": 12.882}, "sites": [["Fr", "8c", 0.25, 0.25, 0.25], ["K", "4a", 0, 0, 0], ["Gd", "4b", 0.5, 0.5, 0.5], ["At", "24e", 0.259, 0, 0]], "relaxed_in": "r²SCAN+rVV10", "before_relaxation": {"source": "a guess, made by putting other elements into another crystal's structure, with its cell estimated from like compounds, by learned potentials and a fit to DFT's volumes", "space_group": "Fm-3m", "cell": {"a": 13.153}, "sites": [["Fr", "8c", 0.25, 0.25, 0.25], ["K", "4a", 0, 0, 0], ["Gd", "4b", 0.5, 0.5, 0.5], ["At", "24e", 0.2616, 0, 0]]}}, "values": {"formation_energy_eV_per_atom": -1.425, "energy_above_hull_meV_per_atom": 45, "band_gap_eV": 2.4, "gap_is_direct": true, "least_direct_gap_eV": 2.4, "density_g_per_cm3": 5.91, "volume_Å3_per_atom": 53.44, "magnetic_order": "ferromagnetic", "kind_of_order_is_decided_in_this_method": false, "net_moment_μB_per_formula_unit": 7.0, "formation_energy_with_spin_orbit_eV_per_atom": -1.301, "band_gap_with_spin_orbit_eV": 1.7, "dimensions_of_bonding": 3, "is_polar": false, "nearest_neighbours_Å": {"Gd–At": 3.1, "K–At": 3.34, "Fr–At": 4.56}, "neighbours": {"Fr": "12 At at 4.56 Å [FrAt₁₂ cuboctahedron]", "K": "6 At at 3.34 Å [KAt₆ octahedron]", "Gd": "6 At at 3.10 Å [GdAt₆ octahedron]", "At": "1 Gd at 3.10 Å, 1 K at 3.34 Å and 4 Fr at 4.56 Å"}, "lowest_mixture_of_other_formulas": [{"formula": "Fr3Gd2At9", "space_group": "P6_3/mmc", "share_of_atoms": 0.467, "formation_energy_eV_per_atom": -1.447, "structure_is_by_analogy": true}, {"formula": "Fr3GdAt6", "space_group": "P4_2/m", "share_of_atoms": 0.333, "formation_energy_eV_per_atom": -1.491, "structure_is_by_analogy": true}, {"formula": "KAt", "space_group": "Fm-3m", "share_of_atoms": 0.2, "formation_energy_eV_per_atom": -1.491, "structure_is_by_analogy": true}], "energy_above_that_mixture_meV_per_atom": 45}, "notes_on_the_results": {"notes": ["Another state ties with parallel spins, which are shown by convention.", "The formation energy is relative to bcc Fr (a calculated form, as the solid has never been made), bcc K, ferromagnetic hcp Gd and solid At₂ (a calculated form, as the solid has never been made).", "The relaxed crystal is itself among the listed phases, one built by analogy with a form of Cs₂KYI₆.", "The magnetic order is undecided, since the lowest states are too close to rank with confidence. The spins lie 9.1 Å or more apart and hardly couple, so they would be paramagnetic at all but the lowest temperatures.", "The band gap is direct, at Γ. Both edges of the gap belong to the minority spin."]}, "run_times": {"relaxation_and_ground_state": ["Our DFT code, r²SCAN+rVV10 single point, 4 runs (spin-polarised): from 76 s (10 atoms, 16 k-points) to 2.5 min (10 atoms, 32 k-points, light settings) on 4 vCPUs (Intel Xeon), summing to 7.7 min.", "Our DFT code, r²SCAN+rVV10 single point (20 atoms, 16 k-points, spin-polarised, light settings): 39 s on 16 vCPUs (Intel Xeon).", "Our DFT code, r²SCAN+rVV10 relaxation (10 atoms, 16 k-points, spin-polarised, 16 steps): 13 min on 4 vCPUs (Intel Xeon).", "Our DFT code, r²SCAN+rVV10 relaxation, 2 runs (spin-polarised, 2 steps): 53 s (10 atoms, 4×4×4 k-mesh) and 5.1 min (20 atoms, 32 k-points) on 16 vCPUs (Intel Xeon).", "Our DFT code, r²SCAN+rVV10 single point with band energies (10 atoms, 4×4×4 k-mesh, bands at 23 k-points, spin-polarised): 47 s on 16 vCPUs (Intel Xeon).", "Our DFT code, r²SCAN+rVV10 single point with band energies, 2 runs (10 atoms, spin-polarised): 2.6 min (16 k-points, bands at 9 k-points) and 2.6 min (4×4×4 k-mesh, bands at 2 k-points) on 4 vCPUs (Intel Xeon).", "Our DFT code, r²SCAN+rVV10+SOC single point with band energies, 2 runs (10 atoms, 16 k-points): 2.7 min (bands at 9 k-points) and 13 min (with a search for the band edges over many further k-points) on 16 vCPUs.", "Together these used 8.0 vCPU-hours."]}}